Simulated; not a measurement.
{"formula": "K2PdTe3O12", "space_group": "R-3m", "property": "orbital make-up of the electronic states", "method": {"name": "r²SCAN, with Löwdin's projections of the states", "program": "our DFT code", "known_error": "In our tests on 61 crystals, our DFT code and VASP agreed within 0.05 eV on a centre and 1 point on a share nine times in ten, but another choice of orbitals often changes a share by 10 to 60% of itself, and typically moves a centre by 0.1 eV, or by 0.3 for an early metal's d and 0.7 for a metal's p."}, "notes": ["Our DFT code projects the states on free atoms' orbitals, made orthogonal by Löwdin's method, and our own script averages over energy, so counts and shares are approximate.", "A shell's centre is the mean energy of the middle 80% of its filled states, over all its element's atoms, and its marks are the means around their 10% and 90% points. Its count includes its share of the bonds, so a formally empty shell has one too.", "What a shell has below the lowest energy that is counted, as in the 2s bands of N, O and F, is left out, so its count can be short.", "Energies are from the valence-band top, and states are counted down to −12 eV, or −17 for K 3p and Te 5s. A shell may have gaps between its marks, so its centre is a mean and needn't be a level. Weight in a distant band can pull a mark far out, and the centre too.", "The shares of the highest filled and the lowest empty state are means over any states that are degenerate with them. Those within 0.3 eV can differ, since a flatter band nearby can outweigh that state.", "The rest of the states lies in shells that aren't named, such as most elements' outer s, or in no orbital, as between the atoms. Most metals' empty p shells aren't projected on, so their neighbours' counts and shares take in part of that weight.", "These states are calculated without spin–orbit coupling, which would split Te 5p.", "The remaining notes are on the crystal's structure and ground state.", "In our tests on compounds of Rh, Ir, Pd, Pt or Au with oxygen or a halogen, the gap in r²SCAN was typically 30 to 50% narrower than HSE06's, which may itself be too wide."], "structure": {"cell": {"a": 7.202, "c": 17.04}, "sites": [["K", "6c", 0, 0, 0.3709], ["Pd", "3a", 0, 0, 0], ["Te", "9d", 0.5, 0, 0.5], ["O", "18h", 0.1314, 0.8686, 0.1902], ["O", "18h", 0.1379, 0.8621, 0.942]], "relaxed_in": "r²SCAN", "starting_structure": "a guess, made by putting other elements into another crystal's structure, and relaxing or resizing it with learned potentials"}, "values": {"filled_shells": {"K 3p": {"electrons_per_atom": 6.0, "centre_eV": -11.81, "lower_mark_eV": -11.9, "upper_mark_eV": -11.8}, "Pd 4d": {"electrons_per_atom": 7.8, "centre_eV": -3.67, "lower_mark_eV": -6.5, "upper_mark_eV": -0.5}, "Te 5s": {"electrons_per_atom": 0.7, "centre_eV": -10.25, "lower_mark_eV": -11.7, "upper_mark_eV": -5.4}, "Te 5p": {"electrons_per_atom": 1.3, "centre_eV": -6.21, "lower_mark_eV": -9.0, "upper_mark_eV": -3.0}, "O 2p": {"electrons_per_atom": 5.0, "centre_eV": -2.94, "lower_mark_eV": -6.9, "upper_mark_eV": -0.8}}, "shares_within_0.3_eV_of_the_valence_band_top_percent": {"O 2p": 76, "Pd 4d": 22, "the rest": 2}, "shares_within_0.3_eV_of_the_conduction_band_bottom_percent": {"O 2p": 44, "Pd 4d": 35, "Te 5s": 7, "Te 5p": 3, "the rest": 11}, "shares_of_the_highest_filled_state_percent": {"O 2p": 74, "Pd 4d": 24, "the rest": 2}, "shares_of_the_lowest_empty_state_percent": {"O 2p": 43, "Pd 4d": 34, "Te 5s": 8, "Te 5p": 3, "the rest": 12}}, "ground_state": {"method": "r²SCAN", "program": "our DFT code", "energy_above_hull_meV_per_atom": 0, "magnetic_order": "none"}, "notes_on_the_results": {"notes": ["The highest energy at which K 3p holds most of the states is −11.75 eV, and the next band begins 0.05 eV above that."]}, "run_times": {"this_property": ["Our DFT code, r²SCAN single point with density of states (18 atoms, 5×5×5 k-mesh, 10×10×10 k-mesh for the density of states): 20 s on 16 vCPUs (AMD EPYC)."]}}